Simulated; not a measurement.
{"formula": "Fr2Rb5O2Br3", "space_group": "I4/mmm", "property": "Bader charges", "method": {"name": "r²SCAN+rVV10, with Bader's analysis of the density", "program": "our DFT code", "known_error": "In our tests on over 100 crystals, our DFT code's and VASP's mean charges of an element differed by 0.01 e in the median, and by about 0.3 e at most, in perchlorates, where our DFT code's match a calculation with all the electrons."}, "notes": ["A Bader charge is not an oxidation state: in a salt it's usually smaller, and in an alloy it also counts how the atoms share the space.", "Our own script averages the atoms' charges, and gives any maximum of the density on a bond between two like atoms of a non-metal or metalloid to those atoms.", "The values leave out spin–orbit coupling.", "The remaining notes are on the crystal's structure and ground state.", "Nearly all the compounds of Fr from which the hull is built are copies of like elements' compounds, so a missing competing phase is likelier than usual."], "caution": "The crystal's structure or ground state is in some doubt; see the notes after the results.", "structure": {"cell": {"a": 5.456, "c": 28.695}, "sites": [["Fr", "4e", 0, 0, 0.1919], ["Rb", "2a", 0, 0, 0], ["Rb", "8g", 0, 0.5, 0.0916], ["O", "4e", 0, 0, 0.0958], ["Br", "2b", 0, 0, 0.5], ["Br", "4e", 0, 0, 0.3288]], "relaxed_in": "r²SCAN+rVV10", "starting_structure": "a guess, made by putting other elements into another crystal's structure, with its cell estimated from like compounds, by learned potentials and a fit to DFT's volumes"}, "values": {"mean_charges_e": {"Fr": 0.79, "Rb": 0.79, "O": -1.5, "Br": -0.85}, "mean_basin_volumes_Å3": {"Fr": 47.0, "Rb": 28.1, "O": 19.6, "Br": 47.7}}, "ground_state": {"method": "r²SCAN+rVV10", "program": "our DFT code", "energy_above_hull_meV_per_atom": 10, "magnetic_order": "none"}, "notes_on_the_results": {"notes": ["The basins leave out 2% of the cell, where the density is under 0.001 electrons per bohr³.", "The remaining notes are on the crystal's structure and ground state.", "At its size, the gap in r²SCAN+rVV10 is typically 20 to 40% too narrow, by our tests, and can be under half the real one."]}, "run_times": {"this_property": ["Our DFT code, r²SCAN+rVV10 single point with Bader charges (12 atoms, 100 k-points): 45 s on 4 vCPUs (Intel Xeon)."]}}